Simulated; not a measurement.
{"formula": "Ba4Hf3TiO12", "space_group": "Amm2", "property": "phonon spectrum", "method": {"name": "harmonic phonons by finite displacements in r²SCAN", "program": "The DFT code for the forces and phonopy 4.13 for the interpolation, with our own scripts for the force constants and sums", "known_error": "In our tests of r²SCAN on insulators without moments, the highest optical frequency at Γ, without any longitudinal shift, was typically 1.3% from the measured one (91 crystals) and the entropy at 298 K 1.2% (62), with nine in ten within about 6 and 4%, but one soft polar mode was 30% too low."}, "notes": ["The force constants are from frozen waves at 6 distinct wavevectors, on a superlattice that is at least 8 Å across.", "The LO–TO splitting is from Born charges and ε∞ found by perturbation theory with r²SCAN.", "On a superlattice under 10 Å across the displacements may be off by 5% or more, since it has few of the long waves on which they rest.", "The sums over the modes are given whether or not the crystal survives to each temperature, and leave out anharmonicity and thermal expansion.", "An instability between the calculated wavevectors could be missed, as could a weak one to a uniform strain.", "The Debye temperature is that of a Debye spectrum with the same mean frequency, and can lie far from the usual one, which rests on the sound waves.", "The dispersion's lines are in the reciprocal axes of the conventional cell, and run from Γ up to the wave that doubles the primitive cell. A point with * is interpolated, which is least sure for the lowest branches, and can make a real mode imaginary. At ζ = 0 the longitudinal modes have their shift for that direction. On a superlattice under 10 Å across, a low mode with * can be off by half or more, as one was in our test of HfVGe.", "Wavevectors q are in the reciprocal axes of the conventional cell.", "The values leave out spin–orbit coupling.", "The remaining notes are on the crystal's structure and ground state.", "In a wide-gap oxide of Ti, V, Nb, Ta, Mo or W, the gap in r²SCAN is typically 0 to 15% below the measured edge of absorption, by our tests."], "structure": {"cell": {"a": 16.438, "b": 5.881, "c": 5.898}, "sites": [["Ba", "4c", 0.1272, 0, 0], ["Ba", "4c", 0.3808, 0, 0.0103], ["Hf", "2a", 0, 0, 0.4995], ["Hf", "4c", 0.2543, 0, 0.501], ["Ti", "2b", 0.5, 0, 0.5349], ["O", "4c", 0.1273, 0, 0.4989], ["O", "4c", 0.3822, 0, 0.4903], ["O", "4d", 0, 0.2501, 0.2495], ["O", "4e", 0.5, 0.2382, 0.7372], ["O", "8f", 0.2539, 0.2497, 0.7497]], "relaxed_in": "r²SCAN", "starting_structure": "a guess, made by putting other elements into another crystal's structure, and relaxing or resizing it with learned potentials"}, "values": {"has_imaginary_modes": false, "highest_frequency_cm-1": 818, "optical_frequencies_at_gamma_cm-1": [60, 60, 65, 65, 91, 91, 105, 105, 107, 108, 114, 114, 114, 114, 120, 142, 150, 153, 158, 164, 188, 206, 207, 213, 215, 219, 220, 222, 231, 235, 239, 242, 246, 259, 263, 264, 284, 286, 299, 323, 328, 354, 404, 409, 475, 485, 510, 515, 516, 519, 522, 524, 526, 555, 701, 721, 728], "frequencies_at_zone_boundary_cm-1": {"q = (1/2, 0, 0)": [34, 34, 36, 36, 60, 65, 79, 80, 84, 84, 107, 107, 113, 113, 114, 115, 132, 132, 135, 142, 153, 158, 169, 206, 206, 214, 216, 218, 220, 224, 231, 233, 237, 240, 247, 251, 261, 277, 280, 288, 296, 322, 328, 354, 395, 402, 410, 475, 485, 514, 516, 519, 520, 524, 526, 555, 686, 707, 716, 733], "q = (0, 0, 1)": [72, 81, 87, 90, 91, 92, 96, 96, 100, 100, 101, 102, 102, 103, 110, 111, 116, 118, 150, 159, 164, 164, 168, 171, 186, 195, 204, 219, 229, 239, 245, 245, 267, 299, 302, 315, 325, 348, 363, 363, 372, 374, 387, 399, 403, 408, 412, 434, 466, 532, 539, 565, 581, 583, 587, 621, 770, 799, 808, 818], "q = (1/2, 0, 1)": [73, 79, 92, 92, 93, 93, 94, 95, 102, 103, 103, 106, 107, 108, 108, 111, 118, 128, 131, 131, 147, 169, 176, 185, 185, 200, 204, 221, 229, 229, 245, 268, 272, 275, 287, 339, 339, 342, 346, 356, 378, 378, 391, 396, 398, 404, 420, 432, 479, 507, 555, 561, 581, 583, 587, 621, 770, 799, 808, 818], "q = (0, 1/2, 1/2)": [88, 89, 89, 89, 89, 90, 91, 92, 95, 95, 97, 101, 107, 111, 111, 123, 138, 162, 167, 174, 177, 181, 192, 195, 203, 211, 218, 246, 248, 264, 273, 273, 284, 288, 292, 292, 292, 296, 309, 311, 317, 322, 350, 406, 411, 418, 423, 440, 488, 497, 505, 506, 512, 550, 568, 590, 740, 757, 768, 784], "q = (1/2, 1/2, 1/2)": [88, 89, 89, 89, 90, 90, 90, 93, 93, 95, 99, 102, 107, 111, 113, 130, 142, 150, 150, 179, 181, 182, 192, 194, 201, 231, 232, 240, 250, 253, 256, 275, 285, 287, 293, 294, 298, 304, 306, 308, 315, 323, 350, 406, 410, 418, 423, 440, 497, 500, 504, 507, 512, 533, 575, 589, 742, 752, 772, 783]}, "dispersion_cm-1": {"(ζ, 0, 0)": {"ζ = 0": [0, 0, 0, 60, 60, 65, 65, 91, 91, 105, 105, 107, 108, 114, 114, 114, 115, 128, 142, 149, 153, 158, 164, 206, 207, 213, 215, 219, 220, 222, 231, 235, 238, 239, 246, 259, 263, 264, 284, 286, 299, 323, 327, 354, 393, 404, 409, 475, 485, 515, 516, 519, 521, 525, 526, 555, 688, 701, 725, 728], "ζ = 1/4*": [18, 18, 32, 50, 50, 73, 73, 88, 88, 89, 106, 106, 113, 113, 114, 115, 123, 130, 140, 145, 153, 158, 167, 206, 206, 213, 215, 219, 220, 223, 231, 234, 238, 239, 247, 254, 262, 271, 284, 286, 298, 323, 328, 354, 394, 403, 410, 475, 485, 515, 516, 519, 520, 524, 526, 555, 687, 704, 720, 731], "ζ = 1/2": [34, 34, 36, 36, 60, 65, 79, 80, 84, 84, 107, 107, 113, 113, 114, 115, 132, 132, 135, 142, 153, 158, 169, 206, 206, 214, 216, 218, 220, 224, 231, 233, 237, 240, 247, 251, 261, 277, 280, 288, 296, 322, 328, 354, 395, 402, 410, 475, 485, 514, 516, 519, 520, 524, 526, 555, 686, 707, 716, 733]}, "(0, ζ, 0)": {"ζ = 0": [0, 0, 0, 60, 60, 65, 65, 91, 91, 105, 105, 107, 108, 114, 114, 114, 120, 122, 142, 149, 158, 164, 164, 188, 207, 213, 215, 218, 220, 222, 227, 235, 239, 242, 246, 259, 263, 264, 284, 286, 290, 299, 323, 354, 404, 409, 414, 485, 485, 510, 516, 516, 519, 522, 526, 555, 697, 701, 721, 728], "ζ = 1/2*": [70, 77, 81, 87, 88, 90, 92, 92, 94, 94, 104, 111, 117, 138, 146, 146, 149, 152, 153, 166, 168, 172, 176, 184, 200, 205, 214, 218, 223, 226, 229, 229, 249, 269, 271, 302, 306, 327, 336, 343, 347, 353, 356, 382, 414, 415, 429, 450, 496, 532, 538, 547, 548, 550, 560, 596, 723, 741, 747, 768], "ζ = 1": [72, 81, 87, 90, 91, 92, 96, 96, 100, 100, 101, 102, 102, 103, 110, 111, 116, 118, 150, 159, 164, 164, 168, 171, 186, 195, 204, 219, 229, 239, 245, 245, 267, 299, 302, 315, 325, 348, 363, 363, 372, 374, 387, 399, 403, 408, 412, 434, 466, 532, 539, 565, 581, 583, 587, 621, 770, 799, 808, 818]}, "(0, 0, ζ)": {"ζ = 0": [0, 0, 0, 60, 60, 65, 65, 91, 91, 105, 105, 107, 108, 114, 114, 114, 120, 121, 142, 150, 153, 164, 168, 188, 206, 213, 215, 219, 219, 222, 231, 232, 239, 242, 246, 259, 263, 264, 281, 286, 299, 317, 323, 327, 401, 409, 423, 475, 485, 510, 515, 517, 519, 522, 525, 545, 693, 703, 721, 728], "ζ = 1/2*": [65, 74, 83, 84, 84, 89, 90, 95, 95, 101, 105, 112, 116, 149, 152, 152, 155, 157, 161, 165, 165, 174, 179, 182, 184, 191, 197, 201, 211, 216, 218, 237, 239, 247, 273, 289, 291, 315, 326, 333, 336, 339, 355, 376, 400, 404, 420, 450, 484, 535, 541, 541, 549, 553, 558, 559, 730, 741, 753, 763], "ζ = 1": [72, 81, 87, 90, 91, 92, 96, 96, 100, 100, 101, 102, 102, 103, 110, 111, 116, 118, 150, 159, 164, 164, 168, 171, 186, 195, 204, 219, 229, 239, 245, 245, 267, 299, 302, 315, 325, 348, 363, 363, 372, 374, 387, 399, 403, 408, 412, 434, 466, 532, 539, 565, 581, 583, 587, 621, 770, 799, 808, 818]}}, "density_of_states": {"bin_width_cm-1": 50, "percent_of_modes": [0, 15, 14, 12, 11, 8, 8, 4, 6, 2, 7, 4, 0, 0, 3, 3, 0]}, "mean_frequency_cm-1": 290, "mean_frequency_by_element_cm-1": {"Ba": 105, "Hf": 167, "Ti": 321, "O": 380}, "debye_temperature_of_the_mean_frequency_K": 557, "widest_gap_cm-1": 65, "branch_groups": [{"branches": 56, "range_cm-1": [0, 621], "kinetic_energy_percent": {"O": 57, "Ba": 21, "Hf": 16}}, {"branches": 4, "range_cm-1": [686, 818], "kinetic_energy_percent": {"O": 96}}], "zero_point_energy_meV_per_atom": 54.0, "vibrational_free_energy_meV_per_atom": {"50 K": 54, "100 K": 51, "200 K": 39, "298 K": 17, "600 K": -87, "1000 K": -281}, "vibrational_entropy_J_per_K_mol_atoms": {"50 K": 2.0, "100 K": 7.2, "200 K": 17.0, "298 K": 24.7, "600 K": 40.3, "1000 K": 52.6}, "isochoric_heat_capacity_J_per_K_mol_atoms": {"50 K": 4.6, "100 K": 10.7, "200 K": 17.5, "298 K": 20.6, "600 K": 23.6, "1000 K": 24.4}, "isochoric_specific_heat_at_298_K_J_per_g_K": 0.311, "mean_on_site_force_constant_N_per_m": {"Ba": 106, "Hf": 357, "Ti": 366, "O": 168}, "rms_displacement_along_one_axis_at_298_K_Å": {"Ba": 0.078, "Hf": 0.052, "Ti": 0.066, "O": 0.088}, "rms_displacement_along_one_axis_at_0_K_Å": {"Ba": 0.036, "Hf": 0.026, "Ti": 0.039, "O": 0.06}, "rms_displacement_by_axis_at_298_K_Å": {"Ba": {"a": 0.077, "b": 0.079, "c": 0.079}, "Hf": {"a": 0.054, "b": 0.051, "c": 0.052}, "Ti": {"a": 0.055, "b": 0.076, "c": 0.067}, "O": {"a": 0.087, "b": 0.089, "c": 0.089}}}, "ground_state": {"method": "r²SCAN", "program": "dft", "energy_above_hull_meV_per_atom": 2, "magnetic_order": "none"}, "notes_on_the_results": {"notes": ["The optical frequencies at Γ are without the shift of the longitudinal modes, which takes none above the highest.", "The zone's boundary is listed only where a wave doubles the cell. The softest mode there has 48% of its kinetic energy on Hf, 42% on Ba and 10% on O, and moves the atoms mostly along c."]}, "run_times": {"this_property": ["r²SCAN single point (20 atoms, 120 k-points): 63 s on 4 vCPUs (AMD EPYC).", "r²SCAN single point, 156 runs: from 14 s (20 atoms, 120 k-points) to 65 s (40 atoms, 60 k-points) on 16 vCPUs, summing to 96 min.", "r²SCAN DFPT permittivity and Born charges with their ground state (20 atoms, 32 k-points, further k-points of its own for the field's response): 20 s on 16 vCPUs (AMD EPYC).", "phonopy, phonon spectrum and thermal properties from given force constants (20 atoms): 4 s on 4 vCPUs (AMD EPYC).", "phonopy, phonon density of states from given force constants (20 atoms): 2 s on 4 vCPUs (AMD EPYC).", "phonopy, phonon dispersion from given force constants (20 atoms): 2 s on 4 vCPUs (AMD EPYC).", "Together these used 26 vCPU-hours."]}}